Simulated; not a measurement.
{"material": "P6₃/mmc Ti₂GaC(0001) on C2/c Ta₂O₅(110)", "family": "metals on semiconductors and insulators", "design": {"substrate": "Ta2O5", "film": "Ti2GaC", "fit": 1}, "method": "One abrupt interface between two stoichiometric slabs in vacuum, at 0 K, with the film strained to the substrate. Indices are on the axes of each space group's standard setting. Each crystal was relaxed beforehand in r²SCAN+rVV10 in VASP. The learned potential PET-MAD ranked its faces and endings, and with D3 chose the arrangement, and but for magnetic metals and some other magnets set the film's thinning and inner displacements and each slab's far face, which DFT holds as they are. r²SCAN+rVV10 in our DFT code (PAW, 480 eV, dipole correction) relaxed up to 6 Å on each side of the interface, and the same atoms of each slab alone, for up to three pairs of endings. The values are those of the pair with the highest work of separation less the cost of its two cuts, which is the potential's less what the bare slabs gain in DFT. Band edges are those of the unstrained bulk crystals in HSE06, plus any spin–orbit shift from r²SCAN in VASP, lined up by the atoms' potentials in each slab's middle, and followed to the interface along any field there.", "check_against_measurements": {"summary": "The barriers were compared with published measurements on 249 pairs, whatever face was measured and with a pair's two barriers related by its measured gap, and were 0.45 eV off for electrons and 0.53 for holes (root mean square), with the largest misses on wide gaps. Their differences between two substrates under one metal beat predicting none, though for electrons only narrowly without the gaps of over 5 eV, but those between two metals on one substrate didn't: they were 0.44 eV off against 0.38, though 70% of those measured at 0.2 eV or more had the right sign. The works were compared with those of 62 pairs, mostly from liquid drops on ceramics or glass and then raised by 28% (the median by which the solid metals' calculated surface energies exceed their liquids' measured surface tensions), and were 0.76 J/m² too high on average, most of all on nitrides, SiC and diamond, and their differences were worse than predicting none (1.04 against 0.54 J/m²). The dipole is unchecked. Where two metals' barriers were calculated to differ by 0.65 eV or more, the measured difference was typically a third of that, so a ranking of metals is the calculation's, and may not hold in real contacts. The 25 electron barriers that were calculated at 0.6 eV or less, with 1.5 eV or more for holes, were 0.5 eV too low on average. About a fifth of the library was added after this comparison: most of its magnets, ordered alloys and semimetals, every crystal of over 24 atoms, and those with Pr, Nd or a noble gas. Eleven electron barriers with those metals, seven of them Cr's, were then 0.77 eV off, or 0.43 without Cr on BN, which was 2.2 eV too low. Three more were stopped unfinished.", "properties": {"electron barrier": {"bar": "missed, with an error in a change of substrate of 0.63 eV, against a bar of 0.40 and 1.31 for predicting no change", "least_change_taken_as_resolved": "0.65 eV"}, "hole barrier": {"bar": "missed, with an error in a change of substrate of 0.80 eV, against a bar of 0.40 and 1.71 for predicting no change", "least_change_taken_as_resolved": "0.8 eV"}}, "failed": {"a barrier's change between two metals on one substrate": "an error of 0.44 eV, against a bar of 0.40 and 0.38 for predicting no change", "work of separation": "an error in a change of 1.04 J/m², against a bar of 0.45 and 0.54 for predicting no change"}}, "known_limit": "Against measurements of liquid metals on crystals with a gap, this method's works of separation did worse than predicting no change. They are those of ideal, clean faces, and can be many times the measured ones, above all on diamond, SiC and nitrides. Our DFT code often warns that a k-mesh, which is shifted off Γ, lacks the crystal's symmetry. For 107 bulk crystals with that warning, the HSE06 gaps were within 0.1 eV of VASP's. Its effect on the slabs is untested.", "warnings": ["This is the B form of Ta₂O₅, which is made under pressure, and not the form of usual films.", "Nothing tests how far the two crystals would react in time, or whether this interface could be grown. Other faces, endings or oxygen contents can give very different values."], "caution": "Some of these results are doubtful; see the notes after them.", "substrate": {"formula": "Ta2O5", "space_group": "C2/c", "lattice_lengths_A": [12.798, 4.838, 5.511], "face": "(110)", "cells_in_the_ending": 1, "outer_planes_before_relaxing": "TaO₂, O₂ at 1.0 Å, TaO at 1.4 Å, TaO at 2.2 Å", "on_the_relaxed_bare_face": "each element's outermost atom lies at a depth of 0.0 Å for O and 0.6 Å for Ta", "hse06_gap_eV": 4.69, "r2scan_rvv10_gap_without_spin_orbit_coupling_eV": 3.68, "spin_orbit_coupling_included": true, "bare_ionisation_energy_eV": 7.62, "bare_electron_affinity_eV": 2.94}, "film": {"formula": "Ti2GaC", "space_group": "P6_3/mmc", "lattice_lengths_A": [3.064, 3.064, 13.316], "face": "(0001)", "cells_in_the_ending": 1, "outer_planes_before_relaxing": "Ti, C at 1.1 Å, Ti at 2.3 Å", "on_the_relaxed_bare_face": "each element's outermost atom lies at a depth of 0.0 Å for Ti, 1.1 Å for C and 4.5 Å for Ga", "note": "The lattice lengths are the unstrained crystal's, and the bare levels the strained film's.", "bare_work_function_eV": 4.83}, "fit": "9 cells of Ti₂GaC(0001) on 2 of Ta₂O₅(110), with [1-100] along [001], in 73.3 Å² and 184 atoms; the film is strained by +4.1% and −3.8% in the plane and +0.1% along its normal", "values": {"electron_barrier_eV": 0.53, "hole_barrier_eV": 4.16, "work_of_separation_J_per_m2": 3.06, "shortest_distance_across_A": 1.88, "interface_dipole_eV": 1.36}, "standard_errors": {}, "definitions": {"electron_barrier_eV": "The substrate's conduction edge less the Fermi level.", "hole_barrier_eV": "The Fermi level less the substrate's valence edge.", "work_of_separation_J_per_m2": "The energy to part the interface into two relaxed slabs, with the film still strained.", "shortest_distance_across_A": "The shortest distance between an atom of the substrate and one of the film.", "interface_dipole_eV": "How far joining raises the film's levels against the substrate's, from where a common vacuum level puts them."}, "search": ["the learned potential PET-MAD, with D3's dispersion, relaxed 32 placings of 2 pairs of endings, and has a work of separation of 3.27 J/m² for this one", "Ta₂O₅ ends, before relaxing and in one cell of its face, in TaO₂, O₂ at 1.0 Å, TaO at 1.4 Å, TaO at 2.2 Å", "Ti₂GaC ends, before relaxing and in one cell of its face, in Ti, C at 1.1 Å, Ti at 2.3 Å"], "other_endings": [], "bonding": "shortest distance across 1.88 Å (Ti–O, the film's atom first); contacts within 1.17 times their covalent radii and 0.7 Å of both atoms' shortest: Ti–O 20.5 per nm² at 1.88–2.27 Å, Ti–Ta 1.4 per nm² at 2.70 Å", "structure": {"cell_A": [[5.511, 0.0, 0.0], [2.341, 13.31, 0.0], [0.0, 0.0, 43.2]], "symbols": "O Ta O O O Ta O O Ta O O O Ta O O Ta O O O Ta O O Ta O O O Ta O O Ta O O O Ta O O Ta O O O Ta O O Ta O O O Ta O O Ta O O O Ta O O Ta O O O Ta O O Ta O O O Ta O O Ta O O O Ta O O Ta O O O Ta O O Ta O O O Ta O O Ta O O O Ta O O Ta O O O Ta O O Ta O O O Ta O Ga Ti C Ti Ga Ti C Ti Ga Ti C Ti Ga Ti C Ti Ga Ti C Ti Ga Ti C Ti Ga Ti C Ti Ga Ti C Ti Ga Ti C Ti Ga Ti C Ti Ga Ti C Ti Ga Ti C Ti Ga Ti C Ti Ga Ti C Ti Ga Ti C Ti Ga Ti C Ti Ga Ti C Ti Ga Ti C Ti", "substrate_atoms": 112, "positions_from_the_learned_potential_A": [[6.58, 6.51, 6.83], [2.14, 1.62, 7.47], [2.09, 3.45, 6.96], [5.14, 3.93, 7.88], [0.43, 1.41, 7.98], [1.29, 5.0, 8.07], [3.34, 1.76, 8.84], [2.85, 5.63, 8.92], [4.98, 2.69, 9.3], [5.65, 5.96, 9.39], [1.29, 3.52, 9.73], [4.01, 3.86, 10.46], [4.09, 6.01, 10.44], [5.4, 1.19, 10.54], [2.56, 1.56, 11.46], [2.2, 3.44, 11.51], [2.3, 5.55, 11.56], [5.05, 5.79, 12.24], [0.66, 3.41, 12.5], [2.91, 0.2, 12.72], [3.41, 3.61, 13.01], [4.44, 0.91, 13.48], [4.94, 4.32, 13.76], [1.68, 1.1, 13.98], [1.22, 5.38, 14.24], [3.98, 5.64, 14.89], [5.66, 1.09, 15.02], [5.3, 2.97, 15.07], [2.55, 3.3, 15.92], [2.19, 5.18, 15.97], [3.88, 0.64, 16.1], [1.12, 0.89, 16.74], [6.17, 5.17, 17.0], [2.91, 1.96, 17.23], [3.41, 5.37, 17.51], [4.44, 2.66, 17.98], [4.94, 6.08, 18.27], [1.68, 2.86, 18.49], [2.81, 0.49, 18.75], [5.56, 0.73, 19.39], [5.67, 2.86, 19.45], [5.28, 4.72, 19.52], [2.39, 5.08, 20.39], [3.9, 0.24, 20.5], [3.97, 2.32, 20.64], [1.17, 2.83, 21.19], [2.34, 0.35, 21.61], [3.05, 3.71, 21.63], [5.32, 0.32, 21.96], [4.54, 4.7, 21.91], [1.16, 1.65, 22.87], [2.3, 4.86, 23.15], [2.94, 2.51, 23.22], [5.68, 3.22, 23.53], [5.99, 5.18, 23.06], [3.97, 6.33, 24.21], [4.99, 13.17, 6.83], [6.07, 8.28, 7.47], [6.02, 10.1, 6.96], [3.56, 10.58, 7.88], [4.36, 8.06, 7.98], [5.22, 11.66, 8.07], [1.75, 8.42, 8.84], [6.78, 12.28, 8.92], [3.4, 9.35, 9.3], [4.06, 12.61, 9.39], [5.22, 10.18, 9.73], [2.43, 10.51, 10.46], [2.5, 12.66, 10.44], [3.81, 7.84, 10.54], [6.49, 8.22, 11.46], [6.12, 10.09, 11.51], [6.23, 12.2, 11.56], [3.46, 12.44, 12.24], [4.58, 10.07, 12.5], [1.32, 6.85, 12.72], [1.83, 10.27, 13.01], [2.85, 7.56, 13.48], [3.36, 10.97, 13.76], [5.61, 7.76, 13.98], [5.15, 12.04, 14.24], [2.39, 12.29, 14.89], [4.08, 7.75, 15.02], [3.72, 9.63, 15.07], [6.47, 9.96, 15.92], [6.11, 11.84, 15.97], [2.29, 7.29, 16.1], [5.05, 7.55, 16.74], [4.58, 11.83, 17.0], [6.83, 8.61, 17.23], [7.34, 12.02, 17.51], [2.85, 9.32, 17.98], [3.36, 12.73, 18.27], [5.61, 9.52, 18.49], [6.73, 7.14, 18.75], [3.91, 7.4, 19.44], [4.05, 9.5, 19.47], [3.68, 11.38, 19.64], [6.37, 11.68, 20.66], [2.16, 6.93, 20.48], [2.13, 9.13, 20.67], [4.87, 9.26, 21.33], [6.13, 6.79, 21.73], [6.56, 10.16, 21.87], [3.26, 7.22, 21.96], [2.46, 10.85, 23.02], [4.78, 7.78, 22.94], [5.36, 11.38, 23.21], [6.37, 8.96, 23.44], [3.83, 9.05, 24.17], [3.67, 12.29, 22.87], [2.22, 0.34, 24.11], [3.86, 6.23, 36.37], [2.87, 7.7, 34.25], [1.99, 6.22, 33.09], [3.82, 6.21, 31.95], [2.82, 7.68, 29.8], [3.8, 6.21, 27.69], [1.99, 6.22, 26.52], [2.99, 7.7, 25.41], [6.57, 7.71, 36.37], [5.57, 9.18, 34.25], [4.7, 7.69, 33.09], [6.53, 7.69, 31.95], [5.53, 9.16, 29.8], [6.57, 7.71, 27.66], [4.71, 7.74, 26.61], [5.58, 9.16, 25.34], [6.48, 10.67, 36.37], [5.48, 12.14, 34.25], [4.6, 10.65, 33.09], [6.44, 10.65, 31.95], [5.44, 12.12, 29.8], [6.45, 10.66, 27.57], [4.61, 10.67, 26.44], [5.44, 12.16, 25.25], [3.77, 9.19, 36.37], [2.77, 10.66, 34.25], [1.89, 9.17, 33.09], [3.73, 9.17, 31.95], [2.73, 10.64, 29.8], [3.73, 9.22, 27.66], [1.93, 9.18, 26.48], [2.84, 10.58, 25.21], [4.05, 0.32, 36.37], [3.05, 1.79, 34.25], [2.17, 0.3, 33.09], [4.0, 0.3, 31.95], [3.0, 1.76, 29.8], [4.05, 0.27, 27.6], [2.23, 0.3, 26.62], [3.01, 1.78, 25.29], [3.68, 12.15, 36.37], [0.34, 0.31, 34.25], [7.31, 12.13, 33.09], [3.63, 12.13, 31.95], [0.29, 0.28, 29.8], [3.63, 12.1, 27.62], [7.32, 12.11, 26.38], [0.51, 0.26, 25.36], [3.96, 3.27, 36.37], [2.96, 4.74, 34.25], [2.08, 3.26, 33.09], [3.91, 3.25, 31.95], [2.91, 4.72, 29.8], [3.87, 3.24, 27.61], [2.09, 3.27, 26.43], [2.91, 4.9, 25.24], [1.25, 1.8, 36.37], [5.76, 3.26, 34.25], [4.88, 1.78, 33.09], [1.2, 1.78, 31.95], [5.71, 3.24, 29.8], [1.2, 1.78, 27.65], [4.86, 1.76, 26.44], [5.77, 3.27, 25.41], [1.15, 4.75, 36.37], [5.67, 6.22, 34.25], [4.79, 4.74, 33.09], [1.11, 4.73, 31.95], [5.62, 6.2, 29.8], [1.12, 4.73, 27.65], [4.75, 4.73, 26.55], [5.58, 6.24, 25.46]], "relaxed_positions_A": [[6.58, 6.51, 6.83], [2.14, 1.62, 7.47], [2.09, 3.45, 6.96], [5.14, 3.93, 7.88], [0.43, 1.41, 7.98], [1.29, 5.0, 8.07], [3.34, 1.76, 8.84], [2.85, 5.63, 8.92], [4.98, 2.69, 9.3], [5.65, 5.96, 9.39], [1.29, 3.52, 9.73], [4.01, 3.86, 10.46], [4.09, 6.01, 10.44], [5.4, 1.19, 10.54], [2.56, 1.56, 11.46], [2.2, 3.44, 11.51], [2.3, 5.55, 11.56], [5.05, 5.79, 12.24], [0.66, 3.41, 12.5], [2.91, 0.2, 12.72], [3.41, 3.61, 13.01], [4.44, 0.91, 13.48], [4.94, 4.32, 13.76], [1.68, 1.1, 13.98], [1.22, 5.38, 14.24], [3.98, 5.64, 14.89], [5.66, 1.09, 15.02], [5.3, 2.97, 15.07], [2.55, 3.3, 15.92], [2.19, 5.18, 15.97], [3.88, 0.64, 16.1], [1.12, 0.89, 16.74], [6.17, 5.17, 17.0], [2.91, 1.96, 17.23], [3.41, 5.37, 17.51], [4.44, 2.66, 17.98], [4.94, 6.08, 18.27], [1.68, 2.86, 18.49], [2.81, 0.49, 18.75], [5.57, 0.73, 19.37], [5.68, 2.85, 19.49], [5.29, 4.72, 19.5], [2.38, 5.1, 20.41], [3.9, 0.25, 20.53], [3.97, 2.33, 20.62], [1.17, 2.83, 21.18], [2.33, 0.34, 21.6], [3.05, 3.71, 21.66], [5.31, 0.36, 21.94], [4.54, 4.71, 21.88], [1.15, 1.63, 22.91], [2.31, 4.85, 23.2], [2.96, 2.51, 23.21], [5.7, 3.23, 23.52], [6.02, 5.18, 23.03], [4.04, 6.29, 24.21], [4.99, 13.17, 6.83], [6.07, 8.28, 7.47], [6.02, 10.1, 6.96], [3.56, 10.58, 7.88], [4.36, 8.06, 7.98], [5.22, 11.66, 8.07], [1.75, 8.42, 8.84], [6.78, 12.28, 8.92], [3.4, 9.35, 9.3], [4.06, 12.61, 9.39], [5.22, 10.18, 9.73], [2.43, 10.51, 10.46], [2.5, 12.66, 10.44], [3.81, 7.84, 10.54], [6.49, 8.22, 11.46], [6.12, 10.09, 11.51], [6.23, 12.2, 11.56], [3.46, 12.44, 12.24], [4.58, 10.07, 12.5], [1.32, 6.85, 12.72], [1.83, 10.27, 13.01], [2.85, 7.56, 13.48], [3.36, 10.97, 13.76], [5.61, 7.76, 13.98], [5.15, 12.04, 14.24], [2.39, 12.29, 14.89], [4.08, 7.75, 15.02], [3.72, 9.63, 15.07], [6.47, 9.96, 15.92], [6.11, 11.84, 15.97], [2.29, 7.29, 16.1], [5.05, 7.55, 16.74], [4.58, 11.83, 17.0], [6.83, 8.61, 17.23], [7.34, 12.02, 17.51], [2.85, 9.32, 17.98], [3.36, 12.73, 18.27], [5.61, 9.52, 18.49], [6.73, 7.14, 18.75], [3.93, 7.4, 19.42], [4.05, 9.5, 19.51], [3.69, 11.38, 19.62], [6.39, 11.68, 20.68], [2.17, 6.95, 20.51], [2.15, 9.14, 20.67], [4.88, 9.26, 21.32], [6.11, 6.82, 21.7], [6.56, 10.17, 21.91], [3.25, 7.22, 21.99], [2.47, 10.86, 23.03], [4.8, 7.76, 22.97], [5.36, 11.35, 23.23], [6.37, 8.96, 23.46], [3.84, 9.03, 24.19], [3.68, 12.31, 22.86], [2.32, 0.34, 24.1], [3.88, 6.21, 36.4], [2.88, 7.68, 34.27], [2.0, 6.2, 33.12], [3.84, 6.19, 31.98], [2.84, 7.66, 29.82], [3.85, 6.19, 27.73], [2.02, 6.21, 26.54], [3.01, 7.67, 25.43], [6.59, 7.69, 36.4], [5.59, 9.16, 34.27], [4.71, 7.68, 33.12], [6.55, 7.67, 31.98], [5.55, 9.14, 29.82], [6.59, 7.7, 27.67], [4.72, 7.73, 26.63], [5.58, 9.15, 25.36], [6.5, 10.65, 36.4], [5.5, 12.12, 34.27], [4.62, 10.63, 33.12], [6.45, 10.63, 31.98], [5.45, 12.1, 29.82], [6.47, 10.66, 27.56], [4.63, 10.66, 26.45], [5.47, 12.16, 25.26], [3.79, 9.17, 36.4], [2.79, 10.64, 34.27], [1.91, 9.15, 33.12], [3.74, 9.15, 31.98], [2.75, 10.62, 29.82], [3.75, 9.21, 27.68], [1.95, 9.18, 26.48], [2.87, 10.56, 25.24], [4.07, 0.3, 36.4], [3.07, 1.77, 34.27], [2.19, 0.28, 33.12], [4.02, 0.28, 31.98], [3.02, 1.75, 29.82], [4.08, 0.26, 27.61], [2.26, 0.29, 26.63], [3.03, 1.78, 25.31], [3.7, 12.13, 36.4], [0.36, 0.29, 34.27], [7.33, 12.11, 33.12], [3.65, 12.11, 31.98], [0.31, 0.27, 29.82], [3.66, 12.09, 27.63], [7.34, 12.11, 26.38], [0.56, 0.26, 25.38], [3.97, 3.26, 36.4], [2.98, 4.73, 34.27], [2.1, 3.24, 33.12], [3.93, 3.24, 31.98], [2.93, 4.7, 29.82], [3.91, 3.23, 27.61], [2.11, 3.27, 26.45], [2.95, 4.88, 25.28], [1.26, 1.78, 36.4], [5.78, 3.25, 34.27], [4.9, 1.76, 33.12], [1.22, 1.76, 31.98], [5.73, 3.22, 29.82], [1.24, 1.77, 27.67], [4.91, 1.75, 26.47], [5.8, 3.24, 25.4], [1.17, 4.74, 36.4], [5.68, 6.2, 34.27], [4.81, 4.72, 33.12], [1.13, 4.72, 31.98], [5.64, 6.18, 29.82], [1.15, 4.71, 27.66], [4.79, 4.72, 26.56], [5.62, 6.23, 25.49]], "largest_force_eV_per_A": 0.05}, "notes_on_the_results": {"warnings": ["The joined cell has rearranged, moving an atom of Ta in Ta₂O₅ by 1.6 Å, and another search could end elsewhere.", "The crystals have begun to react or mix, and the values include that. These atoms have lost at least half of their shortest bonds to their own crystal, and are bonded to the other: 2 O of Ta₂O₅ (from Ta to Ti)."]}, "run_times": ["structure search with the learned potential PET-MAD and D3 (184 atoms): 461 s on 16 vCPUs (AMD EPYC).", "r²SCAN+rVV10 potentials and edges of a bulk crystal in our DFT code (14 atoms): 9 s on 16 vCPUs (Intel Xeon).", "HSE06 band edges of a bulk crystal in our DFT code (14 atoms): 10 s on 16 vCPUs (AMD EPYC).", "r²SCAN+rVV10 relaxation of a slab in our DFT code, 3 runs (72 to 184 atoms): 98 to 831 s each on 16 vCPUs (Intel Xeon).", "r²SCAN+rVV10 single point of a slab in our DFT code (184 atoms): 499 s on 60 vCPUs (AMD EPYC).", "r²SCAN+rVV10 single point of a slab in our DFT code, 2 runs (72 to 112 atoms): 106 to 242 s each on 16 vCPUs (Intel Xeon)."]}